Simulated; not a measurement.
{"series": "Ordered monolayers: R–PO(OH)₂ → RPO₃* + H₂; bare RuAl(110); 3.19 molecules per nm²", "what_changes": "the tail", "about": "These values are gathered from the members' own records, and the series may have further members that aren't given here. A pair of members is compared in the methods that have both. The methods disagree on it if two put it in opposite orders, each by more than any stated margin, and it's otherwise too close to tell if one is within that margin. Signs are counted likewise. A percentage is null where the mean size is within the margin. Agreement between methods doesn't show that they're right.", "quantities": [{"quantity": "the energy of the equation, per molecule, in eV", "methods_and_checks": ["Plane-wave PAW DFT in VASP 6.6.1, at 0 K with no vibrations. rev-vdW-DF2 relaxed the structures, and r²SCAN+rVV10, optB88-vdW and BEEF-vdW are single points on those. These calculations missed our marks against measured monolayers, as their changes of work function are off by 69 to 87%, mostly too negative, and their energies are unchecked. A second, harder search of 55 random layers found a packing over 0.1 eV lower for 3 of them, by up to 0.3 eV (16%). It moved their changes of work function, which depend strongly on the packing, by about 0.14 eV (12%) on average, and by up to 1.6 eV."], "members": [{"member": "R = butyl", "note": "The molecules have pulled 1 Al a cell out of the face, so they may go on to etch it.", "rev-vdW-DF2": -2.81, "r²SCAN+rVV10": -2.87, "optB88-vdW": -3.21, "BEEF-vdW": -2.41}, {"member": "R = phenyl", "note": "The molecules have pulled 1 Al a cell out of the face, so they may go on to etch it.", "rev-vdW-DF2": -2.83, "r²SCAN+rVV10": -2.9, "optB88-vdW": -3.23, "BEEF-vdW": -2.41}, {"member": "R = octyl", "note": "The molecules have pulled 1 Al a cell out of the face, so they may go on to etch it.", "rev-vdW-DF2": -3.15, "r²SCAN+rVV10": -3.22, "optB88-vdW": -3.69, "BEEF-vdW": -2.68}, {"member": "R = 1H,1H,2H,2H-perfluorodecyl", "note": "The molecules have pulled 1 Al a cell out of the face, so they may go on to etch it.", "rev-vdW-DF2": -3.12, "r²SCAN+rVV10": -3.35, "optB88-vdW": -3.85, "BEEF-vdW": -2.9}, {"member": "R = dodecyl", "note": "The molecules have pulled 1 Al a cell out of the face, so they may go on to etch it.", "rev-vdW-DF2": -3.5, "r²SCAN+rVV10": -3.58, "optB88-vdW": -4.18, "BEEF-vdW": -2.95}, {"member": "R = octadecyl", "note": "The molecules have pulled 1 Al a cell out of the face, so they may go on to etch it.", "rev-vdW-DF2": -4.04, "r²SCAN+rVV10": -4.12, "optB88-vdW": -4.94, "BEEF-vdW": -3.38}], "agreement": {"margin": 0.1, "all methods": {"on_each_member's_sign": {"agree": 6, "disagree": 0}, "on_each_pair's_order": {"agree": 12, "disagree": 0, "too_close_to_tell": 3}}, "r²SCAN+rVV10 against rev-vdW-DF2": {"on_each_member's_sign": {"agree": 6, "disagree": 0}, "on_each_pair's_order": {"agree": 13, "disagree": 0, "too_close_to_tell": 2}, "mean_difference": -0.0983, "mean_absolute_difference_as_percent_of_the_mean_size": 3.0, "mean_absolute_difference_in_changes_between_members_as_percent_of_their_mean_size": 10.9}, "optB88-vdW against rev-vdW-DF2": {"on_each_member's_sign": {"agree": 6, "disagree": 0}, "on_each_pair's_order": {"agree": 13, "disagree": 0, "too_close_to_tell": 2}, "mean_difference": -0.608, "mean_absolute_difference_as_percent_of_the_mean_size": 18.8, "mean_absolute_difference_in_changes_between_members_as_percent_of_their_mean_size": 44.3}, "BEEF-vdW against rev-vdW-DF2": {"on_each_member's_sign": {"agree": 6, "disagree": 0}, "on_each_pair's_order": {"agree": 12, "disagree": 0, "too_close_to_tell": 3}, "mean_difference": 0.453, "mean_absolute_difference_as_percent_of_the_mean_size": 14.0, "mean_absolute_difference_in_changes_between_members_as_percent_of_their_mean_size": 33.0}}}, {"quantity": "the change of work function, in eV", "methods_and_checks": ["Plane-wave PAW DFT in VASP 6.6.1, at 0 K with no vibrations. rev-vdW-DF2 relaxed the structures, and r²SCAN+rVV10, optB88-vdW and BEEF-vdW are single points on those. These calculations missed our marks against measured monolayers, as their changes of work function are off by 69 to 87%, mostly too negative, and their energies are unchecked. A second, harder search of 55 random layers found a packing over 0.1 eV lower for 3 of them, by up to 0.3 eV (16%). It moved their changes of work function, which depend strongly on the packing, by about 0.14 eV (12%) on average, and by up to 1.6 eV."], "members": [{"member": "R = butyl", "note": "The molecules have pulled 1 Al a cell out of the face, so they may go on to etch it.", "rev-vdW-DF2": -1.27, "r²SCAN+rVV10": -1.29, "optB88-vdW": -1.24, "BEEF-vdW": -1.17}, {"member": "R = phenyl", "note": "The molecules have pulled 1 Al a cell out of the face, so they may go on to etch it.", "rev-vdW-DF2": -1.55, "r²SCAN+rVV10": -1.59, "optB88-vdW": -1.52, "BEEF-vdW": -1.45}, {"member": "R = octyl", "note": "The molecules have pulled 1 Al a cell out of the face, so they may go on to etch it.", "rev-vdW-DF2": -1.19, "r²SCAN+rVV10": -1.22, "optB88-vdW": -1.16, "BEEF-vdW": -1.1}, {"member": "R = 1H,1H,2H,2H-perfluorodecyl", "note": "The molecules have pulled 1 Al a cell out of the face, so they may go on to etch it.", "rev-vdW-DF2": -0.42, "r²SCAN+rVV10": -0.45, "optB88-vdW": -0.4, "BEEF-vdW": -0.3}, {"member": "R = dodecyl", "note": "The molecules have pulled 1 Al a cell out of the face, so they may go on to etch it.", "rev-vdW-DF2": -1.18, "r²SCAN+rVV10": -1.21, "optB88-vdW": -1.16, "BEEF-vdW": -1.1}, {"member": "R = octadecyl", "note": "The molecules have pulled 1 Al a cell out of the face, so they may go on to etch it.", "rev-vdW-DF2": -1.18, "r²SCAN+rVV10": -1.2, "optB88-vdW": -1.16, "BEEF-vdW": -1.1}], "agreement": {"margin": 0.3, "all methods": {"on_each_member's_sign": {"agree": 5, "disagree": 0, "too_close_to_tell": 1}, "on_each_pair's_order": {"agree": 8, "disagree": 0, "too_close_to_tell": 7}}, "r²SCAN+rVV10 against rev-vdW-DF2": {"on_each_member's_sign": {"agree": 6, "disagree": 0}, "on_each_pair's_order": {"agree": 8, "disagree": 0, "too_close_to_tell": 7}, "mean_difference": -0.0283, "mean_absolute_difference_as_percent_of_the_mean_size": 2.5, "mean_absolute_difference_in_changes_between_members_as_percent_of_their_mean_size": 2.2}, "optB88-vdW against rev-vdW-DF2": {"on_each_member's_sign": {"agree": 6, "disagree": 0}, "on_each_pair's_order": {"agree": 8, "disagree": 0, "too_close_to_tell": 7}, "mean_difference": 0.025, "mean_absolute_difference_as_percent_of_the_mean_size": 2.2, "mean_absolute_difference_in_changes_between_members_as_percent_of_their_mean_size": 1.5}, "BEEF-vdW against rev-vdW-DF2": {"on_each_member's_sign": {"agree": 5, "disagree": 0, "too_close_to_tell": 1}, "on_each_pair's_order": {"agree": 8, "disagree": 0, "too_close_to_tell": 7}, "mean_difference": 0.095, "mean_absolute_difference_as_percent_of_the_mean_size": 8.4, "mean_absolute_difference_in_changes_between_members_as_percent_of_their_mean_size": 4.6}}}]}